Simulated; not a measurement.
{"reaction": "VCl4 + HI → VCl3I + HCl", "what": "Protolysis in the gas: the I of HI takes the place of Cl on V, and that leaves with its H.", "about": "One reaction of two uncharged molecules in the gas. The first is a precursor for atomic layer or chemical vapour deposition, a fragment of one or the product of its earlier exchanges, and the other a co-reactant, etchant, by-product or radical that it may meet. Such reactions run where doses overlap, and are only analogues of those on a surface. The reaction was listed by rule, so the same pair may react faster in another way, and its molecules may never have been made. Each is taken as a monomer, though some, such as BH3 and many of Al's, dimerise. Formulas show which atoms are joined, and no multiple bonds.", "method": {"program": "PySCF 2.15.1, in Gaussian basis sets with density fitting. Elements beyond Kr have scalar-relativistic core potentials, and lighter ones no relativity.", "search": "The learned potential OrbMol-v2 searched each molecule's shapes, conformers and spins. It sought the path from random guesses with the bonds half made, and by drawing the free molecules together, and followed each saddle down on both sides. Isomers of one complex are taken to interconvert freely.", "structures": "The lowest few forms of each molecule and the lowest path's saddles were relaxed in ωB97X-D3(BJ), in def2-TZVP with def2-SVP on C and H. So were that path's intermediates, and the reactants' complex and the deepest one where the potential binds them by over 34 kJ/mol, in one whole spin. That functional also gave the harmonic vibrations (by finite differences), the dipoles, the Mayer bond orders and the Hirshfeld charges, whose free atoms are spherical, spin-restricted Hartree–Fock ones.", "energies": "Single points on those structures in def2-TZVPD, with no counterpoise correction. ωB97M-V is the main method, and each molecule has the spin that is lowest in it. Open shells are unrestricted, and so is a singlet saddle, pair's complex or molecule with a partly filled d shell, where ωB97X-D3(BJ) finds that lower. Those states were tested for stability only in that functional, from which the others start. The d⁰ molecules of Cr, Ru and Os were tested too, unless a doubt says otherwise, but are taken as open shells only where all four functionals prefer that by 8 kJ/mol or more, since exact exchange favours it. Other singlet molecules are restricted and untested. r²SCAN has no exact exchange, and usually puts barriers too low. Spin–orbit coupling is left out, but for the levels of free O, OH and halogen atoms, which are from separate first-order PBE0 runs in our DFT code.", "CCSD(T)": "On restricted Hartree–Fock orbitals with a frozen core, in def2-TZVPP, plus MP2's change on going to def2-QZVPP. It isn't extrapolated to a complete basis. Transition metals' outer s and p shells, and the d shells of Ga to Br and In to I, are correlated in these valence bases with no counterpoise correction, which overbinds their saddles and complexes (by up to 26 kJ/mol, or 39%, in a few tests in MP2).", "thermal_terms": "Ideal gases at 1 bar, of rigid rotors with unscaled harmonic vibrations, each in one conformer. The entropy of modes under about 100 cm⁻¹ is damped by Grimme's formula. All the methods share these terms.", "rates": "Transition-state theory from the free reactants over each saddle, with Eckart's tunnelling. That is in series with their meeting, as hard spheres 5 Å across, and with the products' parting, by detailed balance with such a meeting (or for a single product, with its falling apart at kT/h). They're forward rates, in the limit of high pressure, with any complex in a steady state. An error of 10 kJ/mol changes one eightfold at 300 °C. The shared entropies' error can be tenfold too, and isn't in the spread."}, "known_errors": ["Against measurements on small molecules, ωB97M-V missed three of our five marks. Its reaction enthalpies are off by 7 kJ/mol on average (8%) in 27 cases with no transition metal, which passed, and by 20 (24%) in 14 with one, which missed. Its 16 rates of abstraction are off threefold on average, which passed. Its 12 other rates are off twentyfold, and their changes between like cases by 106%, which missed. The worst are its only two of transition metals: Ti(NMe2)4 with NH3 is ten million times too slow, for no known reason, and Fe(CO)4 with H2, which changes spin, 20,000 times too fast. Its 20 activation energies are off by 7 kJ/mol (42%), which missed. In that order CCSD(T), which lacks that Ti case, is off by 6%, 16%, elevenfold, eightfold and 21%. Four more cases have no calculated rate. Nearly all the rates are of silanes and germanes, and none is of Mo, W, Ru, Rh or Ir, nor of an exchange between centres, a silylation, an addition to an oxo or a transfer of O.", "In 47 random cases with a rate, most of them small, a separate search from other random starts gave one over ten times higher in 1 (2%), by 300,000 times, and over ten times lower in 2.", "DFT refines only the potential's lowest saddle for a stage, unless that fails. "], "molecules": {"VCl4": {"spin": "doublet", "reacting_bonds": ["V–Cl 2.12 Å, order 1.20"], "charges_e": ["V +0.34"], "dipole_D": 0.0, "symmetry_number": 12}, "HI": {"spin": "singlet", "reacting_bonds": ["H–I 1.61 Å, order 0.99"], "dipole_D": 0.51, "symmetry_number": 1}, "VCl3I": {"spin": "doublet", "reacting_bonds": ["V–I 2.46 Å, order 1.32"], "charges_e": ["V +0.28"], "dipole_D": 0.56, "symmetry_number": 3}, "HCl": {"spin": "singlet", "reacting_bonds": ["H–Cl 1.28 Å, order 0.99"], "dipole_D": 1.26, "symmetry_number": 1}}, "reaction_enthalpy_at_298_K_kJ_mol": {"ωB97M-V": 6.0, "PW6B95-D3(BJ)": -1.2, "PBE0-D3(BJ)": -1.1, "r²SCAN-D4": 1.8, "CCSD(T)": -5.3, "range": "11.3 kJ/mol, of values near zero", "signs": "differ"}, "of_which_zero_point_kJ_mol": 2.0, "reaction_entropy_at_298_K_J_mol_K": 9.0, "ωB97M-V_reaction_free_energy_at_1_bar_kJ_mol": {"100 °C": 2.9, "200 °C": 2.3, "300 °C": 1.8, "400 °C": 1.3}, "paths": [{"whole_spin": "doublet", "tries": 216, "path": "The lowest found. A lower one may exist.", "stages": [{"saddle_between": "the reactants' complex and the products' complex, by descents in DFT", "imaginary_mode_cm-1": "438i", "enthalpy_over_the_free_reactants_at_298_K_kJ_mol": {"ωB97M-V": 72.8, "PW6B95-D3(BJ)": 57.9, "PBE0-D3(BJ)": 49.4, "r²SCAN-D4": 50.1, "CCSD(T)": 65.8, "range": "23.4 kJ/mol, 40% of their mean size", "signs": "agree"}, "of_which_zero_point_kJ_mol": -1.9, "entropy_at_298_K_J_mol_K": -135.0, "parting": ["V–Cl 2.35 Å, order 0.70", "H–I 1.94 Å, order 0.41"], "forming": ["V–I 2.77 Å, order 0.73", "H–Cl 1.49 Å, order 0.53"], "charge_on_the_first_reactants_atoms_e": 0.0, "spin_on_them": 0.99, "structure_Å": "V 0.00 0.00 0.00; Cl -1.15 0.55 -1.69; Cl -0.20 -2.15 -0.27; Cl -0.93 0.08 1.90; Cl 2.32 -0.28 -0.17; I 0.89 2.61 0.28; H 2.18 1.19 0.03"}]}], "rates": {"°C": [100, 200, 300, 400], "log10_rate_constant_cm3_per_molecule_and_s": {"ωB97M-V": [-23.6, -21.3, -19.8, -18.6], "PW6B95-D3(BJ)": [-21.5, -19.7, -18.4, -17.5], "PBE0-D3(BJ)": [-20.3, -18.7, -17.6, -16.8], "r²SCAN-D4": [-20.4, -18.8, -17.7, -16.9], "CCSD(T)": [-22.6, -20.5, -19.1, -18.1], "range": [3.3, 2.6, 2.2, 1.8]}, "ωB97M-V_log10_chance_per_collision": [-14.0, -11.8, -10.3, -9.2], "ωB97M-V_limited_at_300_°C_by": "a saddle", "ωB97M-V_tunnelling_factor_at_the_highest_saddle": [1.1, 1.1, 1.1, 1.0]}, "run_times": ["search over shapes, conformers and spins, with the learned potential OrbMol-v2, 4 runs (2 to 5 atoms): 7 to 15 s each on 4 vCPUs (AMD EPYC, Intel Xeon).", "ωB97X-D3(BJ) relaxations and vibrations, and single points in four functionals, in PySCF, 2 runs (5 atoms): 1,473 to 1,544 s each on 16 vCPUs (AMD EPYC).", "ωB97X-D3(BJ) relaxations and vibrations, and single points in four functionals, in PySCF, 2 runs (2 atoms): 8 to 11 s each on 4 vCPUs (AMD EPYC).", "search for a reaction's path, with the learned potential OrbMol-v2, 2 runs (7 atoms): 121 to 174 s each on 16 vCPUs (Intel Xeon).", "ωB97X-D3(BJ) saddle search and vibrations, and single points in four functionals, in PySCF (7 atoms): 6,388 s on 8 vCPUs (AMD EPYC).", "CCSD(T) in a triple-zeta basis, and MP2 in that and a quadruple-zeta one, in PySCF (7 atoms): 6,407 s on 32 vCPUs (AMD EPYC).", "CCSD(T) in a triple-zeta basis, and MP2 in that and a quadruple-zeta one, in PySCF, 2 runs (5 atoms): 1,259 to 4,521 s each on 16 vCPUs (AMD EPYC, Intel Xeon).", "CCSD(T) in a triple-zeta basis, and MP2 in that and a quadruple-zeta one, in PySCF, 2 runs (2 atoms): 4 to 5 s each on 4 vCPUs (AMD EPYC)."]}